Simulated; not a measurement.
{"material": "amorphous Si₆₀Ta₂₅La₁₅ oxide", "family": "silicate, aluminate and oxynitride glasses", "design": {"Al": 0, "Mg": 0, "Sr": 0, "La": 15, "Y": 0, "Sc": 0, "Ta": 25, "Ti": 0, "nitrogen": 0}, "nominal_atomic_percent": {"Si": 19.67, "Ta": 8.2, "La": 4.92, "O": 67.21}, "method": "One small cell of this glass, which a learned potential quenched from the melt. r²SCAN in the DFT code relaxed the atoms without spin, in a cell whose volume the potential had set, and HSE06 was run on the result. A gap lies between a cell's highest filled and lowest empty levels at Γ, so tail and defect states count. The formation energy is from the elements' crystals and O₂ and N₂ molecules, with no correction. The quench is many orders of magnitude faster than any real melt's, and the glass has no hydrogen or pores, so a deposited film may be denser or lighter. This composition may crystallise or unmix when it is really melted.", "check_against_measurements": "None of these values has been checked against measurements.", "atoms_in_the_cell": {"La": 4, "O": 53, "Si": 16, "Ta": 6}, "shows_crystalline_order": false, "formation_energy_ev_per_atom": -3.082, "r2scan_gap_ev": 4.271, "hse06_gap_ev": 5.429, "relaxation": {"converged": true, "steps": 10, "energy_change_ev": -0.182, "largest_force_left_ev_per_angstrom": 0.024}, "structure_from_the_learned_potential": {"cubic_cell_side_angstrom": 10.675, "positions_angstrom": {"La": [[3.562, 6.74, 1.387], [6.563, 8.571, 1.35], [6.286, 4.475, 10.105], [5.77, 2.569, 3.472]], "O": [[9.445, 4.6, 5.411], [5.438, 6.584, 2.788], [9.945, 10.464, 3.009], [2.631, 9.553, 3.923], [1.593, 5.339, 1.09], [6.081, 6.338, 5.456], [0.532, 9.545, 5.388], [9.066, 8.083, 10.078], [6.63, 10.405, 8.743], [2.179, 7.964, 6.759], [4.106, 4.737, 0.205], [9.241, 1.773, 1.464], [0.488, 6.707, 5.143], [5.15, 7.45, 10.403], [4.653, 8.799, 8.179], [4.365, 0.765, 7.903], [9.208, 10.341, 8.586], [3.743, 7.346, 4.683], [10.399, 10.245, 0.15], [6.806, 3.555, 5.492], [1.422, 4.252, 5.515], [3.258, 2.531, 4.643], [7.148, 0.061, 1.151], [6.499, 0.623, 4.053], [5.177, 3.38, 8.098], [7.562, 6.265, 0.471], [3.078, 3.306, 2.2], [4.077, 4.553, 5.908], [9.674, 5.405, 9.841], [7.89, 1.748, 9.904], [1.384, 4.174, 9.464], [8.293, 9.798, 5.25], [5.833, 10.017, 6.259], [4.255, 9.097, 1.809], [5.246, 6.117, 8.162], [3.751, 0.918, 2.775], [2.874, 7.16, 9.14], [0.647, 8.659, 8.847], [0.157, 4.95, 3.265], [6.189, 8.626, 4.09], [0.665, 6.156, 7.972], [2.762, 2.711, 7.23], [10.023, 6.736, 1.446], [6.751, 2.761, 1.34], [1.139, 1.578, 3.257], [1.593, 7.192, 2.874], [7.895, 1.669, 7.375], [3.478, 2.368, 9.806], [7.467, 4.537, 7.706], [1.177, 2.213, 0.676], [9.623, 1.802, 5.495], [10.015, 3.735, 7.856], [1.873, 10.274, 1.521]], "Si": [[1.569, 7.492, 8.173], [10.028, 9.322, 9.572], [3.151, 10.068, 2.474], [0.198, 5.135, 4.886], [4.506, 7.378, 8.916], [9.093, 6.589, 0.108], [7.751, 1.526, 0.867], [2.812, 3.546, 5.86], [5.316, 7.205, 4.291], [0.625, 6.055, 2.187], [2.644, 2.096, 3.18], [5.351, 10.179, 7.772], [6.695, 9.97, 4.915], [0.107, 4.845, 8.769], [3.962, 2.296, 8.264], [7.938, 0.697, 8.654]], "Ta": [[2.468, 3.599, 0.256], [9.891, 0.045, 4.827], [8.634, 3.304, 6.59], [1.888, 8.047, 4.87], [0.258, 0.769, 1.543], [5.831, 4.861, 6.667]]}}, "structure_relaxed_by_dft": {"cubic_cell_side_angstrom": 10.675, "positions_angstrom": {"La": [[3.55, 6.8, 1.429], [6.563, 8.584, 1.32], [6.307, 4.412, 10.144], [5.718, 2.599, 3.516]], "O": [[9.511, 4.602, 5.42], [5.466, 6.596, 2.805], [9.851, 10.512, 2.992], [2.719, 9.556, 3.938], [1.61, 5.385, 1.104], [6.046, 6.312, 5.473], [0.492, 9.505, 5.276], [9.033, 8.103, 10.125], [6.629, 10.414, 8.726], [2.172, 8.059, 6.764], [4.127, 4.749, 0.28], [9.269, 1.793, 1.408], [0.61, 6.647, 5.175], [5.147, 7.455, 10.387], [4.705, 8.766, 8.122], [4.317, 0.754, 8.019], [9.189, 10.32, 8.599], [3.706, 7.284, 4.642], [10.399, 10.261, 0.144], [6.882, 3.558, 5.504], [1.473, 4.189, 5.47], [3.23, 2.392, 4.663], [7.239, 0.01, 1.134], [6.47, 0.633, 3.992], [5.205, 3.341, 8.07], [7.566, 6.217, 0.445], [3.027, 3.35, 2.259], [4.165, 4.416, 5.812], [9.702, 5.447, 9.81], [7.84, 1.746, 9.915], [1.375, 4.171, 9.492], [8.23, 9.837, 5.259], [5.759, 10.173, 6.242], [4.274, 9.13, 1.799], [5.194, 6.088, 8.147], [3.722, 0.948, 2.693], [2.877, 7.19, 9.122], [0.614, 8.625, 8.866], [0.199, 4.961, 3.255], [6.125, 8.642, 4.153], [0.717, 6.141, 7.953], [2.767, 2.711, 7.254], [9.998, 6.716, 1.445], [6.742, 2.707, 1.381], [1.105, 1.55, 3.262], [1.532, 7.281, 2.864], [7.954, 1.686, 7.405], [3.484, 2.451, 9.833], [7.479, 4.543, 7.712], [1.24, 2.197, 0.71], [9.592, 1.814, 5.442], [10.021, 3.744, 7.845], [1.824, 10.217, 1.571]], "Si": [[1.571, 7.51, 8.158], [10.011, 9.317, 9.59], [3.156, 10.082, 2.467], [0.262, 5.104, 4.872], [4.512, 7.371, 8.905], [9.089, 6.584, 0.101], [7.768, 1.508, 0.877], [2.851, 3.469, 5.836], [5.303, 7.191, 4.307], [0.621, 6.093, 2.19], [2.607, 2.082, 3.176], [5.334, 10.202, 7.785], [6.634, 10.01, 4.914], [0.116, 4.851, 8.753], [3.956, 2.308, 8.296], [7.941, 0.699, 8.664]], "Ta": [[2.468, 3.649, 0.295], [9.84, 0.037, 4.795], [8.657, 3.283, 6.541], [1.892, 8.076, 4.859], [0.269, 0.785, 1.539], [5.853, 4.841, 6.7]]}}, "run_times": ["a learned potential's quench at 7 K/ps in LAMMPS, 4 melts to a run, 4 runs (396 to 400 atoms): 3,525 to 4,287 s each on 4 vCPUs (AMD EPYC, Intel Xeon).", "a learned potential's quench of 6 small cells in LAMMPS (79 atoms): 254 s on 4 vCPUs (AMD EPYC).", "r²SCAN relaxation, 6 runs (76 to 79 atoms): 44 to 79 s each on 16 vCPUs (AMD EPYC, Intel Xeon).", "r²SCAN single point, 6 runs (76 to 79 atoms): 5 to 12 s each on 16 vCPUs (AMD EPYC, Intel Xeon).", "HSE06 single point, 6 runs (76 to 79 atoms): 14 to 29 s each on 16 vCPUs (AMD EPYC, Intel Xeon)."]}